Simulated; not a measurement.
{"material": "amorphous Si₆₅Sc₂₈Y₇ oxide", "family": "silicate, aluminate and oxynitride glasses", "design": {"Al": 0, "Mg": 0, "Sr": 0, "La": 0, "Y": 7, "Sc": 28, "Ta": 0, "Ti": 0, "nitrogen": 0}, "nominal_atomic_percent": {"Si": 23.01, "Sc": 9.91, "Y": 2.48, "O": 64.6}, "method": "One small cell of this glass, which a learned potential quenched from the melt. r²SCAN in the DFT code relaxed the atoms without spin, in a cell whose volume the potential had set, and HSE06 was run on the result. A gap lies between a cell's highest filled and lowest empty levels at Γ, so tail and defect states count. The formation energy is from the elements' crystals and O₂ and N₂ molecules, with no correction. The quench is many orders of magnitude faster than any real melt's, and the glass has no hydrogen or pores, so a deposited film may be denser or lighter. This composition may crystallise or unmix when it is really melted.", "check_against_measurements": "None of these values has been checked against measurements.", "atoms_in_the_cell": {"O": 53, "Sc": 8, "Si": 19, "Y": 2}, "shows_crystalline_order": false, "formation_energy_ev_per_atom": -3.166, "r2scan_gap_ev": 4.4, "hse06_gap_ev": 5.694, "relaxation": {"converged": true, "steps": 7, "energy_change_ev": -0.136, "largest_force_left_ev_per_angstrom": 0.029}, "structure_from_the_learned_potential": {"cubic_cell_side_angstrom": 10.463, "positions_angstrom": {"O": [[2.934, 10.401, 7.997], [6.298, 5.343, 1.855], [9.557, 3.271, 4.799], [9.304, 10.123, 5.857], [7.151, 8.167, 6.869], [6.34, 9.633, 4.839], [10.391, 3.452, 1.862], [8.779, 1.937, 7.228], [0.582, 7.921, 1.802], [6.336, 0.347, 7.137], [8.782, 1.031, 3.713], [4.552, 7.215, 1.152], [2.419, 7.775, 7.629], [1.497, 10.392, 0.897], [10.219, 7.719, 7.64], [7.906, 3.311, 2.671], [0.457, 9.791, 3.785], [1.841, 4.878, 6.778], [1.171, 5.992, 9.107], [6.317, 7.624, 3.146], [4.83, 3.574, 0.814], [7.302, 0.586, 10.386], [9.534, 6.388, 5.199], [1.068, 8.584, 9.708], [6.9, 2.703, 4.895], [3.035, 9.622, 3.211], [1.777, 2.458, 3.451], [5.869, 6.259, 9.503], [4.235, 1.786, 3.321], [9.179, 5.708, 2.325], [3.07, 4.248, 9.342], [2.729, 2.113, 0.406], [2.404, 4.36, 1.602], [3.731, 3.821, 4.737], [9.101, 4.921, 7.426], [0.706, 0.833, 7.266], [0.734, 3.37, 8.702], [8.571, 8.835, 3.681], [6.881, 3.356, 8.597], [1.149, 4.973, 3.838], [2.059, 9.583, 5.698], [4.413, 5.878, 3.527], [9.066, 10.127, 8.479], [9.65, 1.66, 9.943], [6.718, 10.106, 2.308], [4.627, 8.846, 6.703], [4.248, 8.427, 9.312], [6.502, 8.609, 0.122], [2.832, 1.609, 5.799], [8.395, 4.207, 0.217], [9.489, 9.669, 0.553], [4.758, 0.129, 0.665], [1.767, 7.455, 4.294]], "Sc": [[3.271, 0.537, 1.824], [8.646, 6.901, 6.911], [10.348, 4.698, 5.827], [6.776, 2.216, 6.972], [10.272, 6.95, 3.352], [2.825, 5.722, 4.806], [6.367, 4.517, 10.247], [9.033, 3.436, 8.816]], "Si": [[8.329, 2.55, 4.093], [3.597, 8.841, 7.922], [6.265, 10.099, 0.748], [1.063, 7.502, 8.511], [9.526, 0.507, 7.189], [5.303, 7.581, 10.195], [1.901, 9.073, 4.165], [2.163, 0.402, 6.605], [8.82, 0.266, 9.993], [0.554, 9.068, 0.718], [1.272, 3.821, 2.671], [3.271, 3.626, 0.397], [6.936, 9.046, 3.481], [1.733, 4.627, 8.422], [3.142, 2.366, 4.382], [8.954, 4.251, 1.747], [9.428, 10.124, 4.243], [5.371, 6.562, 2.405], [6.168, 9.355, 6.443]], "Y": [[5.511, 3.675, 3.132], [1.3, 1.278, 9.561]]}}, "structure_relaxed_by_dft": {"cubic_cell_side_angstrom": 10.463, "positions_angstrom": {"O": [[2.93, 10.4, 7.979], [6.299, 5.341, 1.856], [9.547, 3.289, 4.767], [9.291, 10.12, 5.871], [7.166, 8.184, 6.829], [6.262, 9.676, 4.833], [10.401, 3.493, 1.824], [8.802, 1.958, 7.218], [0.573, 7.908, 1.821], [6.327, 0.355, 7.15], [8.782, 1.026, 3.727], [4.572, 7.232, 1.17], [2.43, 7.76, 7.669], [1.505, 10.378, 0.901], [10.243, 7.735, 7.634], [7.899, 3.276, 2.637], [0.433, 9.743, 3.797], [1.859, 4.902, 6.768], [1.151, 5.974, 9.101], [6.303, 7.611, 3.19], [4.843, 3.587, 0.777], [7.313, 0.608, 10.41], [9.578, 6.39, 5.208], [1.061, 8.573, 9.727], [6.905, 2.712, 4.898], [3.024, 9.633, 3.234], [1.746, 2.475, 3.459], [5.862, 6.265, 9.505], [4.191, 1.803, 3.294], [9.133, 5.692, 2.368], [3.091, 4.267, 9.327], [2.735, 2.114, 0.399], [2.44, 4.341, 1.595], [3.715, 3.806, 4.755], [9.136, 4.957, 7.439], [0.695, 0.813, 7.277], [0.763, 3.358, 8.667], [8.524, 8.842, 3.719], [6.93, 3.391, 8.573], [1.159, 5.0, 3.786], [2.033, 9.544, 5.71], [4.427, 5.849, 3.521], [9.044, 10.136, 8.498], [9.67, 1.662, 9.938], [6.692, 10.094, 2.307], [4.635, 8.83, 6.712], [4.254, 8.454, 9.333], [6.509, 8.623, 0.112], [2.798, 1.58, 5.772], [8.399, 4.241, 0.206], [9.495, 9.673, 0.568], [4.768, 0.152, 0.653], [1.811, 7.434, 4.306]], "Sc": [[3.279, 0.521, 1.822], [8.679, 6.929, 6.904], [10.331, 4.689, 5.855], [6.813, 2.21, 6.97], [10.3, 6.873, 3.349], [2.827, 5.706, 4.782], [6.366, 4.53, 10.227], [9.04, 3.461, 8.822]], "Si": [[8.326, 2.553, 4.079], [3.603, 8.834, 7.934], [6.267, 10.107, 0.742], [1.058, 7.491, 8.527], [9.514, 0.504, 7.203], [5.308, 7.592, 10.207], [1.893, 9.049, 4.164], [2.13, 0.369, 6.595], [8.834, 0.273, 10.014], [0.553, 9.055, 0.742], [1.286, 3.823, 2.639], [3.285, 3.625, 0.372], [6.895, 9.051, 3.504], [1.746, 4.63, 8.405], [3.11, 2.36, 4.371], [8.941, 4.254, 1.741], [9.408, 10.104, 4.257], [5.381, 6.559, 2.404], [6.169, 9.366, 6.437]], "Y": [[5.484, 3.694, 3.146], [1.327, 1.249, 9.565]]}}, "run_times": ["a learned potential's quench at 7 K/ps in LAMMPS, 4 melts to a run, 4 runs (401 atoms): 3,614 to 4,627 s each on 4 vCPUs (AMD EPYC).", "a learned potential's quench of 6 small cells in LAMMPS (79 atoms): 202 s on 4 vCPUs (AMD EPYC).", "r²SCAN relaxation, 6 runs (79 to 82 atoms): 44 to 86 s each on 16 vCPUs (Intel Xeon).", "r²SCAN single point, 6 runs (79 to 82 atoms): 7 to 11 s each on 16 vCPUs (Intel Xeon).", "HSE06 single point, 6 runs (79 to 82 atoms): 21 to 31 s each on 16 vCPUs (Intel Xeon)."]}